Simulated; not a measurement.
{"material": "R-3m KLaS₂(10-11) on I-42d ZnGeP₂(110)", "family": "junctions of semiconductors and insulators", "design": {"substrate": "ZnGeP2", "film": "KLaS2", "fit": 1}, "method": "One abrupt interface between two stoichiometric slabs in vacuum, at 0 K, with the film strained to the substrate. Indices are on the axes of each space group's standard setting. Each crystal was relaxed beforehand in r²SCAN+rVV10 in VASP. The learned potential PET-MAD ranked its faces and endings, and with D3 chose the arrangement, and but for magnetic metals and some other magnets set the film's thinning and inner displacements and each slab's far face, which DFT holds as they are. r²SCAN+rVV10 in our DFT code (PAW, 480 eV, dipole correction) relaxed up to 6 Å on each side of the interface, and the same atoms of each slab alone, for up to three pairs of endings. The values are those of the pair with the highest work of separation less the cost of its two cuts, which is the potential's less what the bare slabs gain in DFT. Band edges are those of the unstrained bulk crystals in HSE06, plus any spin–orbit shift from r²SCAN in VASP, lined up by the atoms' potentials in each slab's middle, and followed to the interface along any field there.", "check_against_measurements": {"summary": "The valence offsets were compared with published measurements on 103 pairs, whatever face was measured, and the conduction offsets on 40, many of them derived from measured gaps. They were 0.91 and 0.93 eV off (root mean square). Half of the valence offsets were within 0.38 eV, but 19 missed by over 1 eV, and the worst by 3.9 eV. Sorted afterwards, those with a face that is said to be made neutral by a partly filled plane, or with a warning of a field, did no better than predicting no change, and those with a gap of over 6 eV were about 1.2 eV off. The work and the dipole are unchecked. About a fifth of the library was added after this comparison: most of its magnets, ordered alloys and semimetals, every crystal of over 24 atoms, and those with Pr, Nd or a noble gas.", "properties": {"valence offset": {"bar": "missed, with a mean error in a change of 0.92 eV, against a bar of 0.35 and 1.76 for predicting no change", "least_change_taken_as_resolved": "0.95 eV"}, "conduction offset": {"bar": "missed, with a mean error in a change of 0.70 eV, against a bar of 0.35 and 1.42 for predicting no change", "least_change_taken_as_resolved": "0.95 eV"}}}, "known_limit": "Our DFT code often warns that a k-mesh, which is shifted off Γ, lacks the crystal's symmetry. For 107 bulk crystals with that warning, the HSE06 gaps were within 0.1 eV of VASP's. Its effect on the slabs is untested.", "warnings": ["Nothing tests how far the two crystals would react in time, or whether this interface could be grown. Other faces, endings or oxygen contents can give very different values."], "caution": "Some of these results are doubtful; see the notes after them.", "substrate": {"formula": "ZnGeP2", "space_group": "I-42d", "lattice_lengths_A": [5.432, 5.432, 10.681], "face": "(110)", "cells_in_the_ending": 1, "outer_planes_before_relaxing": "ZnGeP₂, ZnGeP₂ at 1.9 Å", "on_the_relaxed_bare_face": "each element's outermost atom lies at a depth of 0.0 Å for P, 0.7 Å for Zn and 0.7 Å for Ge", "hse06_gap_eV": 1.87, "r2scan_rvv10_gap_without_spin_orbit_coupling_eV": 1.39, "spin_orbit_coupling_included": true, "bare_ionisation_energy_eV": 5.69, "bare_electron_affinity_eV": 3.83}, "film": {"formula": "KLaS2", "space_group": "R-3m", "lattice_lengths_A": [4.272, 4.272, 21.785], "face": "(10-11)", "cells_in_the_ending": 2, "outer_planes_before_relaxing": "K, S₂ at 0.9 Å, La₂ at 1.8 Å, S₂ at 2.8 Å", "on_the_relaxed_bare_face": "each element's outermost atom lies at a depth of 0.0 Å for K, 0.8 Å for S and 1.8 Å for La", "note": "The lattice lengths are the unstrained crystal's, and the bare levels the strained film's.", "hse06_gap_eV": 3.45, "r2scan_rvv10_gap_without_spin_orbit_coupling_eV": 2.95, "spin_orbit_coupling_included": true, "bare_ionisation_energy_eV": 5.2, "bare_electron_affinity_eV": 1.75}, "fit": "4 cells of KLaS₂(10-11) on 3 of ZnGeP₂(110), with [01-1-1] along [1-10], in 123.1 Å² and 224 atoms; the film is strained by +2.0% and −4.2% in the plane and +0.7% along its normal", "values": {"valence_offset_eV": -1.57, "conduction_offset_eV": 0.01, "work_of_separation_J_per_m2": 0.54, "shortest_distance_across_A": 2.29, "interface_dipole_eV": -2.07, "alignment": "between types I and II, as the two conduction edges are nearly level"}, "standard_errors": {}, "definitions": {"valence_offset_eV": "The film's valence edge less the substrate's.", "conduction_offset_eV": "The film's conduction edge less the substrate's.", "work_of_separation_J_per_m2": "The energy to part the interface into two relaxed slabs, with the film still strained.", "shortest_distance_across_A": "The shortest distance between an atom of the substrate and one of the film.", "interface_dipole_eV": "How far joining raises the film's levels against the substrate's, from where a common vacuum level puts them."}, "search": ["the learned potential PET-MAD, with D3's dispersion, relaxed 32 placings, and has a work of separation of 0.55 J/m² for this one", "ZnGeP₂ ends, before relaxing and in one cell of its face, in ZnGeP₂, ZnGeP₂ at 1.9 Å", "KLaS₂(10-11) is made neutral by a partly filled outer plane, and ends, before relaxing and in 2 cells of its face, in K, S₂ at 0.9 Å, La₂ at 1.8 Å, S₂ at 2.8 Å"], "other_endings": [], "bonding": "shortest distance across 2.29 Å (S–Ge, the film's atom first); contacts within 1.17 times their covalent radii and 0.7 Å of both atoms' shortest: S–Ge 1.6 per nm² at 2.29–2.35 Å, S–Zn 0.8 per nm² at 2.45 Å, K–P 2.4 per nm² at 3.02–3.52 Å, K–Zn 0.8 per nm² at 3.05 Å, La–P 2.4 per nm² at 3.12–3.50 Å, K–Ge 0.8 per nm² at 3.29 Å", "structure": {"cell_A": [[4.486, 6.237, 0.0], [-15.25, 6.237, 0.0], [0.0, 0.0, 56.0]], "symbols": "P Zn Ge P P Zn Ge P P Zn Ge P P Zn Ge P P Zn Ge P P Zn Ge P P Zn Ge P P Zn Ge P P Zn Ge P P Zn Ge P P Zn Ge P P Zn Ge P P Zn Ge P P Zn Ge P P Zn Ge P P Zn Ge P P Zn Ge P P Zn Ge P P Zn Ge P P Zn Ge P P Zn Ge P P Zn Ge P P Zn Ge P P Zn Ge P P Zn Ge P P Zn Ge P P Zn Ge P P Zn Ge P P Zn Ge P P Zn Ge P P Zn Ge P P Zn Ge P P Zn Ge P P Zn Ge P P Zn Ge P P Zn Ge P K S S La La S S K K S S La La S S K K S S La La S S K K S S La La S S K K S S La La S S K K S S La La S S K K S S La La S S K K S S La La S S K K S S La La S S K K S S La La S S K", "substrate_atoms": 144, "positions_from_the_learned_potential_A": [[-5.49, 8.64, 7.5], [-10.05, 9.51, 8.21], [-5.65, 6.55, 8.23], [-9.78, 11.82, 7.74], [-10.89, 5.44, 9.73], [-6.38, 9.32, 9.64], [-8.7, 6.24, 9.73], [-8.63, 8.58, 9.79], [-9.71, 11.7, 11.67], [-5.4, 6.23, 11.7], [-9.72, 9.37, 11.69], [-5.34, 8.59, 11.68], [-8.62, 8.59, 13.59], [-8.67, 6.24, 13.6], [-6.43, 9.36, 13.6], [-10.89, 5.44, 13.62], [-5.35, 8.56, 15.51], [-9.72, 9.36, 15.52], [-5.38, 6.24, 15.52], [-9.67, 11.71, 15.54], [-10.87, 5.47, 17.43], [-6.43, 9.36, 17.44], [-8.67, 6.24, 17.44], [-8.64, 8.56, 17.46], [-9.69, 11.68, 19.35], [-5.38, 6.24, 19.36], [-9.72, 9.36, 19.36], [-5.34, 8.59, 19.38], [-8.62, 8.59, 21.27], [-8.67, 6.24, 21.28], [-6.43, 9.36, 21.28], [-10.89, 5.44, 21.3], [-5.35, 8.56, 23.19], [-9.72, 9.36, 23.2], [-5.38, 6.24, 23.2], [-9.67, 11.71, 23.22], [-10.89, 5.47, 25.12], [-6.47, 9.36, 25.07], [-8.69, 6.24, 25.13], [-8.68, 8.58, 25.17], [-9.79, 11.67, 27.07], [-11.98, 6.14, 27.13], [-9.85, 9.32, 27.07], [-5.26, 8.55, 26.94], [-8.65, 8.6, 28.98], [-8.8, 6.15, 28.9], [-6.67, 9.58, 28.38], [-11.01, 5.38, 29.21], [-12.07, 8.64, 7.5], [-1.38, 3.27, 8.21], [-12.23, 6.55, 8.23], [-1.11, 5.59, 7.74], [2.27, 5.44, 9.73], [-12.96, 9.32, 9.64], [4.45, 6.24, 9.73], [0.05, 2.34, 9.79], [-1.04, 5.46, 11.67], [-11.98, 6.23, 11.7], [-1.04, 3.13, 11.69], [-11.92, 8.59, 11.68], [0.05, 2.35, 13.59], [-15.25, 6.24, 13.6], [2.24, 3.12, 13.6], [2.27, 5.44, 13.62], [-11.93, 8.56, 15.51], [-1.05, 3.12, 15.52], [-11.96, 6.24, 15.52], [-1.0, 5.47, 15.54], [2.29, 5.47, 17.43], [-13.01, 9.36, 17.44], [-15.25, 6.24, 17.44], [0.03, 2.33, 17.46], [-1.02, 5.44, 19.35], [-11.96, 6.24, 19.36], [-1.05, 3.12, 19.36], [-11.91, 8.59, 19.38], [0.05, 2.35, 21.27], [0.0, 0.0, 21.28], [-13.01, 9.36, 21.28], [2.27, 5.44, 21.3], [-11.93, 8.56, 23.19], [-1.05, 3.12, 23.2], [-11.96, 6.24, 23.2], [-1.0, 5.47, 23.22], [2.25, 5.5, 25.18], [2.21, 3.15, 25.08], [4.46, 6.23, 25.11], [0.01, 2.32, 25.1], [-0.97, 5.45, 26.99], [1.24, 6.21, 27.33], [-1.03, 3.12, 27.03], [-12.01, 8.49, 26.97], [-0.15, 2.48, 29.07], [3.89, 6.45, 28.54], [2.16, 3.08, 28.82], [2.1, 5.3, 29.42], [-3.4, 2.4, 7.5], [-7.96, 3.27, 8.21], [0.93, 6.55, 8.23], [-7.69, 5.59, 7.74], [-4.31, 5.44, 9.73], [-4.29, 3.08, 9.64], [-2.12, 6.24, 9.73], [-2.05, 8.58, 9.79], [-7.62, 5.46, 11.67], [1.18, 6.23, 11.7], [-7.62, 3.13, 11.69], [-3.25, 2.36, 11.68], [-2.05, 8.59, 13.59], [-2.09, 6.24, 13.6], [-4.34, 3.12, 13.6], [-4.31, 5.44, 13.62], [-3.26, 2.33, 15.51], [-3.14, 9.36, 15.52], [1.2, 6.24, 15.52], [-7.58, 5.47, 15.54], [-4.29, 5.47, 17.43], [-4.34, 3.12, 17.44], [-2.09, 6.24, 17.44], [-2.06, 8.56, 17.46], [-7.6, 5.44, 19.35], [1.2, 6.24, 19.36], [-3.14, 9.36, 19.36], [-3.24, 2.35, 19.38], [-2.05, 8.59, 21.27], [-2.09, 6.24, 21.28], [-4.34, 3.12, 21.28], [-4.31, 5.44, 21.3], [-3.26, 2.33, 23.19], [-3.14, 9.36, 23.2], [1.2, 6.24, 23.2], [-7.58, 5.47, 23.22], [-4.25, 5.45, 25.11], [-4.28, 3.08, 25.2], [-2.07, 6.26, 25.11], [-2.03, 8.59, 25.09], [-7.57, 5.48, 27.02], [-5.34, 6.21, 27.05], [-7.56, 3.16, 27.0], [-3.23, 2.36, 27.22], [-2.04, 8.72, 28.95], [-2.33, 6.46, 28.54], [-4.4, 3.4, 29.01], [-4.41, 5.69, 29.13], [-11.29, 7.25, 48.5], [-10.17, 4.55, 47.66], [-13.94, 5.98, 47.74], [3.3, 5.48, 46.7], [-8.13, 10.07, 46.63], [-10.76, 9.11, 45.88], [0.74, 4.48, 45.81], [-9.56, 6.18, 44.98], [-13.44, 7.76, 45.04], [3.66, 6.34, 44.05], [-7.8, 11.03, 44.03], [-10.38, 10.09, 43.13], [1.07, 5.43, 43.13], [-9.12, 7.69, 42.16], [-12.93, 9.25, 42.16], [-0.35, 1.63, 41.3], [-11.78, 6.3, 41.3], [-9.96, 11.15, 40.45], [1.47, 6.48, 40.45], [-8.7, 8.74, 39.46], [2.74, 4.06, 39.46], [0.19, 3.2, 38.48], [-11.24, 7.88, 38.48], [-13.91, 6.49, 37.63], [-10.1, 4.93, 37.63], [-8.27, 9.78, 36.77], [3.16, 5.11, 36.77], [0.55, 4.23, 35.82], [-10.81, 8.95, 35.82], [-13.29, 8.13, 34.89], [-9.56, 6.58, 34.64], [-12.18, 5.17, 34.08], [-0.88, 0.49, 34.24], [0.79, 5.48, 33.28], [-10.27, 10.14, 33.23], [2.32, 3.43, 32.3], [-9.18, 7.79, 31.97], [-11.76, 8.13, 30.35], [0.08, 1.93, 31.94], [-9.35, 11.87, 30.68], [-3.67, 4.13, 48.5], [-2.54, 1.43, 47.66], [-6.32, 2.86, 47.74], [-4.32, 8.6, 46.7], [-0.51, 6.95, 46.63], [-3.14, 5.99, 45.88], [-6.89, 7.59, 45.81], [-1.94, 3.06, 44.98], [-5.82, 4.64, 45.04], [-3.96, 9.46, 44.05], [-0.17, 7.91, 44.03], [-2.75, 6.97, 43.13], [-6.55, 8.55, 43.13], [-1.5, 4.57, 42.16], [-5.31, 6.13, 42.16], [-7.97, 4.74, 41.3], [-4.16, 3.19, 41.3], [-2.34, 8.04, 40.45], [-6.15, 9.59, 40.45], [-1.07, 5.62, 39.46], [-4.88, 7.18, 39.46], [-7.43, 6.32, 38.48], [-3.62, 4.76, 38.48], [-6.28, 3.38, 37.63], [-2.47, 1.82, 37.63], [-0.65, 6.67, 36.77], [-4.46, 8.23, 36.77], [-7.02, 7.36, 35.74], [-3.21, 5.79, 35.73], [-5.83, 4.86, 34.82], [-2.03, 3.37, 34.8], [-0.29, 8.17, 33.99], [-8.52, 3.57, 34.01], [-6.59, 8.31, 33.0], [-2.96, 6.69, 32.97], [-5.39, 5.6, 32.08], [-1.46, 4.15, 32.02], [-3.99, 3.0, 31.23], [-7.99, 5.43, 31.09], [-4.49, 8.86, 30.72]], "relaxed_positions_A": [[-5.49, 8.64, 7.5], [-10.05, 9.51, 8.21], [-5.65, 6.55, 8.23], [-9.78, 11.82, 7.74], [-10.89, 5.44, 9.73], [-6.38, 9.32, 9.64], [-8.7, 6.24, 9.73], [-8.63, 8.58, 9.79], [-9.71, 11.7, 11.67], [-5.4, 6.23, 11.7], [-9.72, 9.37, 11.69], [-5.34, 8.59, 11.68], [-8.62, 8.59, 13.59], [-8.67, 6.24, 13.6], [-6.43, 9.36, 13.6], [-10.89, 5.44, 13.62], [-5.35, 8.56, 15.51], [-9.72, 9.36, 15.52], [-5.38, 6.24, 15.52], [-9.67, 11.71, 15.54], [-10.87, 5.47, 17.43], [-6.43, 9.36, 17.44], [-8.67, 6.24, 17.44], [-8.64, 8.56, 17.46], [-9.69, 11.68, 19.35], [-5.38, 6.24, 19.36], [-9.72, 9.36, 19.36], [-5.34, 8.59, 19.38], [-8.62, 8.59, 21.27], [-8.67, 6.24, 21.28], [-6.43, 9.36, 21.28], [-10.89, 5.44, 21.3], [-5.35, 8.56, 23.19], [-9.72, 9.36, 23.2], [-5.38, 6.24, 23.2], [-9.67, 11.71, 23.22], [-10.88, 5.47, 25.12], [-6.48, 9.36, 25.07], [-8.68, 6.24, 25.13], [-8.69, 8.58, 25.17], [-9.78, 11.68, 27.08], [-11.99, 6.14, 27.11], [-9.84, 9.32, 27.08], [-5.26, 8.54, 26.94], [-8.65, 8.61, 28.98], [-8.79, 6.15, 28.91], [-6.67, 9.6, 28.34], [-11.0, 5.37, 29.18], [-12.07, 8.64, 7.5], [-1.38, 3.27, 8.21], [-12.23, 6.55, 8.23], [-1.11, 5.59, 7.74], [2.27, 5.44, 9.73], [-12.96, 9.32, 9.64], [4.45, 6.24, 9.73], [0.05, 2.34, 9.79], [-1.04, 5.46, 11.67], [-11.98, 6.23, 11.7], [-1.04, 3.13, 11.69], [-11.92, 8.59, 11.68], [0.05, 2.35, 13.59], [-15.25, 6.24, 13.6], [2.24, 3.12, 13.6], [2.27, 5.44, 13.62], [-11.93, 8.56, 15.51], [-1.05, 3.12, 15.52], [-11.96, 6.24, 15.52], [-1.0, 5.47, 15.54], [2.29, 5.47, 17.43], [-13.01, 9.36, 17.44], [-15.25, 6.24, 17.44], [0.03, 2.33, 17.46], [-1.02, 5.44, 19.35], [-11.96, 6.24, 19.36], [-1.05, 3.12, 19.36], [-11.91, 8.59, 19.38], [0.05, 2.35, 21.27], [0.0, 0.0, 21.28], [-13.01, 9.36, 21.28], [2.27, 5.44, 21.3], [-11.93, 8.56, 23.19], [-1.05, 3.12, 23.2], [-11.96, 6.24, 23.2], [-1.0, 5.47, 23.22], [2.26, 5.51, 25.18], [2.21, 3.15, 25.08], [4.47, 6.24, 25.11], [0.01, 2.33, 25.1], [-0.96, 5.45, 27.0], [1.25, 6.21, 27.3], [-1.03, 3.12, 27.03], [-12.01, 8.49, 26.99], [-0.15, 2.48, 29.07], [3.88, 6.45, 28.55], [2.16, 3.09, 28.85], [2.07, 5.32, 29.42], [-3.4, 2.4, 7.5], [-7.96, 3.27, 8.21], [0.93, 6.55, 8.23], [-7.69, 5.59, 7.74], [-4.31, 5.44, 9.73], [-4.29, 3.08, 9.64], [-2.12, 6.24, 9.73], [-2.05, 8.58, 9.79], [-7.62, 5.46, 11.67], [1.18, 6.23, 11.7], [-7.62, 3.13, 11.69], [-3.25, 2.36, 11.68], [-2.05, 8.59, 13.59], [-2.09, 6.24, 13.6], [-4.34, 3.12, 13.6], [-4.31, 5.44, 13.62], [-3.26, 2.33, 15.51], [-3.14, 9.36, 15.52], [1.2, 6.24, 15.52], [-7.58, 5.47, 15.54], [-4.29, 5.47, 17.43], [-4.34, 3.12, 17.44], [-2.09, 6.24, 17.44], [-2.06, 8.56, 17.46], [-7.6, 5.44, 19.35], [1.2, 6.24, 19.36], [-3.14, 9.36, 19.36], [-3.24, 2.35, 19.38], [-2.05, 8.59, 21.27], [-2.09, 6.24, 21.28], [-4.34, 3.12, 21.28], [-4.31, 5.44, 21.3], [-3.26, 2.33, 23.19], [-3.14, 9.36, 23.2], [1.2, 6.24, 23.2], [-7.58, 5.47, 23.22], [-4.25, 5.45, 25.11], [-4.28, 3.08, 25.2], [-2.07, 6.27, 25.11], [-2.02, 8.59, 25.1], [-7.57, 5.48, 27.04], [-5.33, 6.21, 27.05], [-7.55, 3.15, 27.01], [-3.23, 2.36, 27.22], [-2.05, 8.72, 28.98], [-2.34, 6.45, 28.53], [-4.39, 3.39, 29.02], [-4.41, 5.69, 29.14], [-11.29, 7.26, 48.52], [-10.17, 4.55, 47.69], [-13.94, 5.99, 47.77], [3.3, 5.48, 46.73], [-8.13, 10.07, 46.66], [-10.76, 9.12, 45.9], [0.74, 4.48, 45.84], [-9.56, 6.18, 45.01], [-13.44, 7.76, 45.07], [3.66, 6.34, 44.08], [-7.8, 11.04, 44.06], [-10.38, 10.1, 43.16], [1.07, 5.43, 43.15], [-9.12, 7.69, 42.18], [-12.93, 9.25, 42.18], [-0.35, 1.63, 41.33], [-11.78, 6.31, 41.33], [-9.96, 11.16, 40.47], [1.48, 6.48, 40.47], [-8.69, 8.74, 39.49], [2.74, 4.06, 39.49], [0.19, 3.2, 38.51], [-11.24, 7.88, 38.51], [-13.91, 6.5, 37.65], [-10.09, 4.94, 37.65], [-8.27, 9.79, 36.8], [3.16, 5.11, 36.8], [0.55, 4.23, 35.85], [-10.81, 8.96, 35.84], [-13.3, 8.14, 34.89], [-9.55, 6.6, 34.65], [-12.17, 5.17, 34.1], [-0.88, 0.51, 34.24], [0.77, 5.49, 33.3], [-10.26, 10.15, 33.25], [2.32, 3.43, 32.35], [-9.18, 7.8, 31.99], [-11.74, 8.15, 30.38], [0.08, 1.95, 31.93], [-9.34, 11.89, 30.68], [-3.67, 4.14, 48.52], [-2.54, 1.43, 47.69], [-6.32, 2.87, 47.77], [-4.32, 8.6, 46.73], [-0.51, 6.95, 46.66], [-3.13, 6.0, 45.9], [-6.89, 7.6, 45.84], [-1.94, 3.06, 45.01], [-5.82, 4.64, 45.07], [-3.96, 9.46, 44.08], [-0.17, 7.92, 44.06], [-2.75, 6.98, 43.16], [-6.55, 8.55, 43.15], [-1.49, 4.57, 42.18], [-5.31, 6.13, 42.18], [-7.97, 4.75, 41.33], [-4.16, 3.19, 41.33], [-2.34, 8.04, 40.47], [-6.15, 9.6, 40.47], [-1.07, 5.62, 39.49], [-4.88, 7.18, 39.49], [-7.43, 6.32, 38.51], [-3.62, 4.76, 38.51], [-6.28, 3.38, 37.65], [-2.47, 1.82, 37.65], [-0.65, 6.67, 36.8], [-4.46, 8.23, 36.8], [-7.02, 7.36, 35.77], [-3.21, 5.8, 35.75], [-5.82, 4.87, 34.84], [-2.03, 3.4, 34.8], [-0.3, 8.18, 34.0], [-8.52, 3.57, 34.01], [-6.59, 8.29, 33.0], [-2.97, 6.69, 32.98], [-5.42, 5.59, 32.09], [-1.46, 4.2, 32.03], [-3.98, 3.0, 31.24], [-8.04, 5.42, 31.11], [-4.52, 8.83, 30.71]], "largest_force_eV_per_A": 0.043}, "notes_on_the_results": {"warnings": ["KLaS₂'s bare levels, and so the dipole, are those of its partly filled plane, and may be far from a real surface's. So may the line-up, where the crystals hardly bond.", "The joined cell has rearranged, moving an atom of K in KLaS₂ by 2.4 Å, and another search could end elsewhere."]}, "run_times": ["structure search with the learned potential PET-MAD and D3 (224 atoms): 783 s on 16 vCPUs (AMD EPYC).", "r²SCAN+rVV10 potentials and edges of a bulk crystal in our DFT code, 2 runs (4 to 8 atoms): 5 to 7 s each on 16 vCPUs (AMD EPYC).", "HSE06 band edges of a bulk crystal in our DFT code, 2 runs (4 to 8 atoms): 8 to 21 s each on 16 vCPUs (AMD EPYC).", "r²SCAN+rVV10 relaxation of a slab in our DFT code, 3 runs (80 to 224 atoms): 163 to 735 s each on 16 vCPUs (Intel Xeon).", "r²SCAN+rVV10 single point of a slab in our DFT code (224 atoms): 235 s on 60 vCPUs (Intel Xeon).", "r²SCAN+rVV10 single point of a slab in our DFT code, 2 runs (80 to 144 atoms): 101 to 146 s each on 16 vCPUs (AMD EPYC, Intel Xeon)."]}